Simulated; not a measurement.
{"series": "Adsorption of the hydrides of C, N, O and F on Si(100)-(2×1), with one NH₂ and one H on each dimer, and every NH₂ on the same side of the row", "what_changes": "the element", "about": "These values are gathered from the members' own records, and the series may have further members that aren't given here. A pair of members is compared in the methods that have both. The methods disagree on it if two put it in opposite orders, each by more than any stated margin, and it's otherwise too close to tell if one is within that margin. Signs are counted likewise. A percentage is null where the mean size is within the margin. Agreement between methods doesn't show that they're right.", "quantities": [{"quantity": "adsorption energy, in eV", "methods_and_checks": ["Plane-wave PAW DFT, with one adsorbate in a periodic slab's cell. A learned potential proposed the poses, r²SCAN+rVV10 relaxed the best, and the other functionals took its lowest structure, which they relaxed again on metals and left as it was elsewhere, so another form may be lower in them. Each value is for the lowest structure found in which the adsorbate stays whole, counted from the clean slab and the free adsorbate, and is negative for binding. A member that reacted in every start, or in effect in its lowest structure, is missing. Reactions weren't searched for and no barrier was calculated, so a member with no remark on a lower product may be only metastable too. Members can also differ in their cell, as each one's coverage shows, and unlike surfaces in their slab's thickness and in how fully they're ended."], "members": [{"member": "CH4", "note": "0.8 per nm²; no bond to the surface; its class is unchecked against measurements", "r²SCAN+rVV10": -0.13, "rev-vdW-DF2": -0.12, "RPBE-D3": -0.15, "HSE06-D3": -0.15, "ωB97M-V": -0.14}, {"member": "NH3", "note": "0.8 per nm²; hydrogen-bonded; its class is unchecked against measurements", "r²SCAN+rVV10": -0.41, "rev-vdW-DF2": -0.4, "RPBE-D3": -0.39, "HSE06-D3": -0.43, "ωB97M-V": -0.38}, {"member": "H2O", "note": "0.8 per nm²; hydrogen-bonded; its class is unchecked against measurements", "r²SCAN+rVV10": -0.55, "rev-vdW-DF2": -0.5, "RPBE-D3": -0.46, "HSE06-D3": -0.52, "ωB97M-V": -0.53}, {"member": "HF", "note": "0.8 per nm²; hydrogen-bonded; its class is unchecked against measurements", "r²SCAN+rVV10": -0.79, "rev-vdW-DF2": -0.76, "RPBE-D3": -0.7, "HSE06-D3": -0.74, "ωB97M-V": -0.69}], "agreement": {"margin": 0.05, "all methods": {"on_each_member's_sign": {"agree": 4, "disagree": 0}, "on_each_pair's_order": {"agree": 6, "disagree": 0}}, "rev-vdW-DF2 against r²SCAN+rVV10": {"on_each_member's_sign": {"agree": 4, "disagree": 0}, "on_each_pair's_order": {"agree": 6, "disagree": 0}, "mean_difference": 0.025, "mean_absolute_difference_as_percent_of_the_mean_size": 5.3, "mean_absolute_difference_in_changes_between_members_as_percent_of_their_mean_size": 6.6}, "RPBE-D3 against r²SCAN+rVV10": {"on_each_member's_sign": {"agree": 4, "disagree": 0}, "on_each_pair's_order": {"agree": 6, "disagree": 0}, "mean_difference": 0.045, "mean_absolute_difference_as_percent_of_the_mean_size": 11.7, "mean_absolute_difference_in_changes_between_members_as_percent_of_their_mean_size": 18.9}, "HSE06-D3 against r²SCAN+rVV10": {"on_each_member's_sign": {"agree": 4, "disagree": 0}, "on_each_pair's_order": {"agree": 6, "disagree": 0}, "mean_difference": 0.01, "mean_absolute_difference_as_percent_of_the_mean_size": 6.4, "mean_absolute_difference_in_changes_between_members_as_percent_of_their_mean_size": 12.3}, "ωB97M-V against r²SCAN+rVV10": {"on_each_member's_sign": {"agree": 4, "disagree": 0}, "on_each_pair's_order": {"agree": 6, "disagree": 0}, "mean_difference": 0.035, "mean_absolute_difference_as_percent_of_the_mean_size": 8.5, "mean_absolute_difference_in_changes_between_members_as_percent_of_their_mean_size": 16.0}}}]}